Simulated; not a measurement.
{"formula": "FrAl(NH2)4", "space_group": "P4/n", "property": "band gap", "method": {"name": "HSE06, without phonons or spin–orbit coupling, but for the values that name the coupling", "program": "dft", "known_error": "In our tests on crystals other than halides to which it gave 4 to 6 eV, HSE06 missed 14 measured band gaps by 0.4 eV on average, nearly always too narrow, and 28 edges of absorption by as much, either way."}, "notes": ["HSE06's band edges were sought on its k-mesh, at points where the ground state's bands lie at or near their edges, and where its own levels pointed to a narrower gap. So a place that symmetry doesn't fix is usually taken from those bands, and is only rough.", "The change that spin–orbit coupling makes to the gap is from HSE06 made self-consistent with it.", "Coordinates of k are in the reciprocal axes of the conventional cell.", "The remaining notes are on the crystal's structure and ground state.", "Nearly all the compounds of Fr from which the hull is built are copies of like elements' compounds, so a missing competing phase is likelier than usual."], "values": {"band_gap_eV": 4.62, "gap_type": "indirect", "valence_top_at": "near k = (0.44, 0.39, 0.1)", "conduction_bottom_at": "Γ", "least_direct_gap_eV": 4.69, "least_direct_gap_at": "Γ", "band_gap_with_spin_orbit_eV": 4.61, "least_direct_gap_with_spin_orbit_eV": 4.7}, "structure": {"origin_choice": 2, "cell": {"a": 7.482, "c": 5.271}, "sites": [["Fr", "2c", 0.25, 0.25, 0.2532], ["Al", "2a", 0.25, 0.75, 0], ["N", "8g", 0.0758, 0.6768, 0.2257], ["H", "8g", 0.0321, 0.4039, 0.795], ["H", "8g", 0.0728, 0.7328, 0.4007]], "relaxed_in": "r²SCAN+rVV10", "starting_structure": "a guess, made by putting other elements into another crystal's structure, with its cell estimated from like compounds, by learned potentials and a fit to DFT's volumes"}, "ground_state": {"method": "r²SCAN+rVV10", "program": "dft", "energy_above_hull_meV_per_atom": 0, "band_gap_eV": 3.7, "band_gap_with_spin_orbit_eV": 3.7, "magnetic_order": "none"}, "run_times": {"this_property": ["HSE06 single point with band energies, 2 runs (28 atoms, 16 k-points): 16 s (bands at 1 k-point) and 17 s (bands at 2 k-points) on 16 vCPUs (Intel Xeon).", "HSE06+SOC single point with band energies (28 atoms, 16 k-points, bands at 1 k-point): 5.3 min on 32 vCPUs (Intel Xeon).", "Together these used 3.0 vCPU-hours."]}}